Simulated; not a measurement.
{"series": "Wet etching by HF₂⁻ with NH₄⁺, with 3 further water molecules: M(OH)₃–NHM(OH)₃", "what_changes": "the element M", "about": "These values are gathered from the members' own records, and the series may have further members that aren't given here. A pair of members is compared in the methods that have both. The methods disagree on it if two put it in opposite orders, each by more than any stated margin, and it's otherwise too close to tell if one is within that margin. Signs are counted likewise. A percentage is null where the mean size is within the margin. Agreement between methods doesn't show that they're right.", "quantities": [{"quantity": "the free-energy barrier at 25 °C, in kJ/mol, as the largest rise from the separate reactants, their complex or an intermediate", "methods_and_checks": ["Each cluster is a free molecule, whose name gives the bond that breaks after a dash, or as atoms 1 and 2 of its SMILES, and one step's rate isn't a film's etch rate. The functionals' values are def2-TZVPD single points by PySCF 2.15.1, in SMD water unless another continuum is named, on B3LYP-D4's structures, which a learned potential proposed, and with B3LYP-D4's vibrations. Any CCSD(T) is Psi4 1.11's DLPNO, with MP2's correction to the basis limit and ωB97M-V's solvation. The separate reactants are the cluster alone, and the etchant with its waters, each at 1 mol/L but for water, which is pure. Every method's barrier is along the path whose top is the lowest found by ωB97M-V, though it may start from a minimum beside that path, and every method's highest free energy is on that same path, which needn't be the lowest by the other methods. These calculations missed their check against measurements. ωB97M-V's barriers are 13 kJ/mol (17%) off on average for molecules in water, and order 49 of 53 clearly different pairs rightly, but its differences are about as far off as the measured ones are large. Against films' etch rates it's 27 kJ/mol (30%) off for Si, Ge and their compounds, and 44 (54%) too low for metals' oxides. It orders only 24 of 35 clear pairs of films rightly, and wrongly makes nitride faster than silica in dilute HF, and Ge slower than Si in H₂O₂.", "The etchant's parts start together, and the cost of bringing them together from a dilute bath is left out.", {"for": ["Ti(OH)₃–NHTi(OH)₃"], "about": "A metal starts with at most four neighbours here, fewer than it has in many solids, and so may react far more easily than its film. Its levels include its uptake of water, which is taken to be fast, so they aren't like for like with a nonmetal's. It can take up only the case's own few waters, which it shares with any second metal, so it may still have too few."}], "members": [{"member": "Si(OH)₃–NHSi(OH)₃", "note": "Associative. Its zero leaves out the coming together of HF₂⁻ and NH₄⁺ from a dilute bath, whose free energy is +11 kJ/mol by ωB97M-V at 1 mol/L, from three waters round each.", "ωB97M-V": 48.7, "PBE0-D3(BJ)": 48.0, "r²SCAN-D4": 41.2, "LC-ωPBE-D3(BJ)": 50.3}, {"member": "Ti(OH)₃–NHTi(OH)₃", "note": "Binding first. Its zero leaves out the coming together of HF₂⁻ and NH₄⁺ from a dilute bath, whose free energy is +11 kJ/mol by ωB97M-V at 1 mol/L, from three waters round each. The cluster's form has NH₂(Ti)(Ti) and O(Ti) in place of the named form's NH(Ti)(Ti) and OH(Ti), since none was found that is clearly lower by ωB97M-V. Its record lists a doubt.", "ωB97M-V": 23.5, "PBE0-D3(BJ)": 25.2, "r²SCAN-D4": 23.2, "LC-ωPBE-D3(BJ)": 29.0, "ωB97M-V in C-PCM": 27.1}]}, {"quantity": "the path's highest free energy above the separate reactants at 25 °C, in kJ/mol", "methods_and_checks": ["Each cluster is a free molecule, whose name gives the bond that breaks after a dash, or as atoms 1 and 2 of its SMILES, and one step's rate isn't a film's etch rate. The functionals' values are def2-TZVPD single points by PySCF 2.15.1, in SMD water unless another continuum is named, on B3LYP-D4's structures, which a learned potential proposed, and with B3LYP-D4's vibrations. Any CCSD(T) is Psi4 1.11's DLPNO, with MP2's correction to the basis limit and ωB97M-V's solvation. The separate reactants are the cluster alone, and the etchant with its waters, each at 1 mol/L but for water, which is pure. Every method's barrier is along the path whose top is the lowest found by ωB97M-V, though it may start from a minimum beside that path, and every method's highest free energy is on that same path, which needn't be the lowest by the other methods. These calculations missed their check against measurements. ωB97M-V's barriers are 13 kJ/mol (17%) off on average for molecules in water, and order 49 of 53 clearly different pairs rightly, but its differences are about as far off as the measured ones are large. Against films' etch rates it's 27 kJ/mol (30%) off for Si, Ge and their compounds, and 44 (54%) too low for metals' oxides. It orders only 24 of 35 clear pairs of films rightly, and wrongly makes nitride faster than silica in dilute HF, and Ge slower than Si in H₂O₂.", "The etchant's parts start together, and the cost of bringing them together from a dilute bath is left out.", {"for": ["Ti(OH)₃–NHTi(OH)₃"], "about": "A metal starts with at most four neighbours here, fewer than it has in many solids, and so may react far more easily than its film. Its levels include its uptake of water, which is taken to be fast, so they aren't like for like with a nonmetal's. It can take up only the case's own few waters, which it shares with any second metal, so it may still have too few."}], "members": [{"member": "Si(OH)₃–NHSi(OH)₃", "ωB97M-V": 48.7, "PBE0-D3(BJ)": 46.4, "r²SCAN-D4": 38.5, "LC-ωPBE-D3(BJ)": 50.3}, {"member": "Ti(OH)₃–NHTi(OH)₃", "ωB97M-V": -19.9, "PBE0-D3(BJ)": -0.1, "r²SCAN-D4": -19.5, "LC-ωPBE-D3(BJ)": -15.4, "ωB97M-V in C-PCM": -29.3}]}]}